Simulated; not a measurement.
{"formula": "Na7Ga2P5", "space_group": "P2_1/m", "property": "band gap", "method": {"name": "HSE06, without phonons or spin–orbit coupling, but for the values that name the coupling", "program": "dft", "known_error": "In our tests on 150 semiconductors to which it gave 1 to 4 eV, HSE06 missed the measured gap by 0.3 eV on average, and was up to about 1 eV too narrow in ionic ones."}, "notes": ["HSE06's band edges were sought on its k-mesh, at points where the ground state's bands lie at or near their edges, and where its own levels pointed to a narrower gap. So a place that symmetry doesn't fix is usually taken from those bands, and is only rough.", "Coordinates of k are in the reciprocal axes of the conventional cell."], "structure": {"cell": {"a": 7.017, "b": 12.292, "c": 7.437, "beta": 118.03}, "sites": [["Na", "2e", 0.0661, 0.25, 0.2593], ["Na", "2e", 0.2536, 0.25, 0.8467], ["Na", "2e", 0.6167, 0.25, 0.4072], ["Na", "4f", 0.3076, 0.5783, 0.8847], ["Na", "4f", 0.3922, 0.075, 0.5832], ["Ga", "4f", 0.0864, 0.5869, 0.1699], ["P", "2e", 0.7103, 0.25, 0.8307], ["P", "4f", 0.027, 0.5878, 0.4668], ["P", "4f", 0.2672, 0.0759, 0.1436]], "relaxed_in": "r²SCAN", "starting_structure": "a guess, made by putting other elements into another crystal's structure, and relaxing or resizing it with learned potentials"}, "values": {"band_gap_eV": 1.48, "gap_type": "indirect", "valence_top_at": "zone-boundary point k = (0.5, 0, −0.5)", "conduction_bottom_at": "Γ", "least_direct_gap_eV": 1.63, "least_direct_gap_at": "near k = (0.14, 0, −0.03)", "band_gap_with_spin_orbit_eV": 1.48}, "ground_state": {"method": "r²SCAN", "program": "dft", "energy_above_hull_meV_per_atom": 0, "band_gap_eV": 1.11, "magnetic_order": "none"}, "notes_on_the_results": {"notes": ["Spin–orbit coupling doesn't change the gap in r²SCAN on this structure, and so is taken not to change HSE06's."]}, "run_times": {"this_property": ["HSE06 single point with band energies (28 atoms, 24 k-points, bands at 6 k-points): 68 s on 32 vCPUs (Intel Xeon).", "r²SCAN+SOC single point with band energies (28 atoms, 18 k-points, with a search for the band edges over many further k-points): 38 s on 16 vCPUs (Intel Xeon).", "Together these used 46 vCPU-minutes.", "Of these, the runs added for a study of the band edges with spin–orbit coupling (methods run: r²SCAN+SOC) used 10 vCPU-minutes.", "A calculation may also rest on runs that weren't added for it."]}}